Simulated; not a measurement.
{"material": "Pnma Sb₂S₃(100) on P31c Si₃N₄(10-10)", "family": "junctions of semiconductors and insulators", "design": {"substrate": "Si3N4 P31c", "film": "Sb2S3", "fit": 1}, "method": "One abrupt interface between two stoichiometric slabs in vacuum, at 0 K, with the film strained to the substrate. Indices are on the axes of each space group's standard setting. Each crystal was relaxed beforehand in r²SCAN+rVV10 in VASP. The learned potential PET-MAD ranked its faces and endings, and with D3 chose the arrangement, and but for magnetic metals and some other magnets set the film's thinning and inner displacements and each slab's far face, which DFT holds as they are. r²SCAN+rVV10 in our DFT code (PAW, 480 eV, dipole correction) relaxed up to 6 Å on each side of the interface, and the same atoms of each slab alone, for up to three pairs of endings. The values are those of the pair with the highest work of separation less the cost of its two cuts, which is the potential's less what the bare slabs gain in DFT. Band edges are those of the unstrained bulk crystals in HSE06, plus any spin–orbit shift from r²SCAN in VASP, lined up by the atoms' potentials in each slab's middle, and followed to the interface along any field there.", "check_against_measurements": {"summary": "The valence offsets were compared with published measurements on 103 pairs, whatever face was measured, and the conduction offsets on 40, many of them derived from measured gaps. They were 0.91 and 0.93 eV off (root mean square). Half of the valence offsets were within 0.38 eV, but 19 missed by over 1 eV, and the worst by 3.9 eV. Sorted afterwards, those with a face that is said to be made neutral by a partly filled plane, or with a warning of a field, did no better than predicting no change, and those with a gap of over 6 eV were about 1.2 eV off. The work and the dipole are unchecked. About a fifth of the library was added after this comparison: most of its magnets, ordered alloys and semimetals, every crystal of over 24 atoms, and those with Pr, Nd or a noble gas.", "properties": {"valence offset": {"bar": "missed, with a mean error in a change of 0.92 eV, against a bar of 0.35 and 1.76 for predicting no change", "least_change_taken_as_resolved": "0.95 eV"}, "conduction offset": {"bar": "missed, with a mean error in a change of 0.70 eV, against a bar of 0.35 and 1.42 for predicting no change", "least_change_taken_as_resolved": "0.95 eV"}}}, "warnings": ["Only those faces of Si₃N₄ that have small cells were tried, so it may have one of lower energy.", "Nothing tests how far the two crystals would react in time, or whether this interface could be grown. Other faces, endings or oxygen contents can give very different values."], "caution": "Some of these results are doubtful; see the notes after them.", "substrate": {"formula": "Si3N4", "space_group": "P31c", "lattice_lengths_A": [7.744, 7.744, 5.614], "face": "(10-10)", "cells_in_the_ending": 1, "outer_planes_before_relaxing": "Si, SiN at 0.7 Å, N₄ at 1.2 Å, Si at 1.7 Å (the cut goes through a plane of Si₂, and leaves it partly filled, with Si)", "on_the_relaxed_bare_face": "each element's outermost atom lies at a depth of 0.0 Å for Si and 0.1 Å for N", "hse06_gap_eV": 6.14, "r2scan_rvv10_gap_without_spin_orbit_coupling_eV": 5.31, "spin_orbit_coupling_included": false, "bare_ionisation_energy_eV": 6.66, "bare_electron_affinity_eV": 0.52}, "film": {"formula": "Sb2S3", "space_group": "Pnma", "lattice_lengths_A": [11.443, 3.839, 11.22], "face": "(100)", "cells_in_the_ending": 1, "outer_planes_before_relaxing": "S, SbS at 0.8 Å, SbS at 1.9 Å, SbS at 2.8 Å", "on_the_relaxed_bare_face": "each element's outermost atom lies at a depth of 0.0 Å for S and 0.7 Å for Sb", "note": "The lattice lengths are the unstrained crystal's, and the bare levels the strained film's.", "hse06_gap_eV": 1.78, "r2scan_rvv10_gap_without_spin_orbit_coupling_eV": 1.47, "spin_orbit_coupling_included": true, "bare_ionisation_energy_eV": 5.77, "bare_electron_affinity_eV": 3.99}, "fit": "2 cells of Sb₂S₃(100) on 2 of Si₃N₄(10-10), with [010] along [1-210], in 86.9 Å² and 248 atoms; the film is strained by +0.9% and +0.1% in the plane and −0.3% along its normal", "values": {"valence_offset_eV": 0.34, "conduction_offset_eV": -4.02, "work_of_separation_J_per_m2": 1.16, "shortest_distance_across_A": 2.05, "interface_dipole_eV": -0.55, "alignment": "straddling (type I), with the lower conduction edge in Sb₂S₃ and the higher valence edge in Sb₂S₃"}, "standard_errors": {}, "definitions": {"valence_offset_eV": "The film's valence edge less the substrate's.", "conduction_offset_eV": "The film's conduction edge less the substrate's.", "work_of_separation_J_per_m2": "The energy to part the interface into two relaxed slabs, with the film still strained.", "shortest_distance_across_A": "The shortest distance between an atom of the substrate and one of the film.", "interface_dipole_eV": "How far joining raises the film's levels against the substrate's, from where a common vacuum level puts them."}, "search": ["the learned potential PET-MAD, with D3's dispersion, relaxed 64 placings of 2 pairs of endings, and has a work of separation of 1.28 J/m² for this one", "Si₃N₄ ends, before relaxing and in one cell of its face, in Si, SiN at 0.7 Å, N₄ at 1.2 Å, Si at 1.7 Å (the cut goes through a plane of Si₂, and leaves it partly filled, with Si)", "Sb₂S₃ ends, before relaxing and in one cell of its face, in S, SbS at 0.8 Å, SbS at 1.9 Å, SbS at 2.8 Å"], "other_endings": ["in the same DFT with Si₃N₄ ending in N₂, Si₂N at 0.5 Å, Si at 1.1 Å, Si at 1.7 Å (the cut goes through a plane of N₄, and leaves it partly filled, with N₂), which ranks 0.53 J/m² behind: valence offset +1.70 eV, conduction offset −2.66 eV, dipole −0.96 eV and work of separation 0.86 J/m², with a bare ionisation energy of 8.43 eV for Si₃N₄ and S–N nearest across (its joined cell's furthest atom, of S, moved 1.76 Å; less sure, for a rearranged joined cell, a rearranged bare slab and the start of a reaction or of mixing)"], "bonding": "shortest distance across 2.05 Å (Sb–N, the film's atom first); contacts within 1.17 times their covalent radii and 0.7 Å of both atoms' shortest: Sb–N 2.3 per nm² at 2.05–2.10 Å, S–Si 2.3 per nm² at 2.16 Å, Sb–Si 1.2 per nm² at 2.78 Å", "structure": {"cell_A": [[0.0, 7.744, 0.0], [-11.227, 0.0, 0.0], [0.0, 0.0, 56.0]], "symbols": "Si Si N N N N N Si Si Si Si N N N N N N Si Si Si Si N N N N N Si Si Si Si N N N N N Si Si Si Si N N N N N N Si Si Si Si N N N N N Si Si Si Si N N N N N Si Si Si Si N N N N N N Si Si Si Si N N N N N Si Si Si Si N N N N N Si Si Si Si N N N N N N Si Si Si Si N N N N N Si Si Si Si N N N N N Si Si Si Si N N N N N N Si Si Si Si N N N N N Si Si Si Si N N N N N Si Si Si Si N N N N N N Si Si Si Si N N N N N Si Si S Sb S S Sb Sb S S Sb S S Sb S S Sb Sb S S Sb S S Sb S S Sb Sb S S Sb S S Sb S S Sb Sb S S Sb S S Sb S S Sb Sb S S Sb S S Sb S S Sb Sb S S Sb S S Sb S S Sb Sb S S Sb S S Sb S S Sb Sb S S Sb S", "substrate_atoms": 168, "positions_from_the_learned_potential_A": [[-0.04, 0.75, 6.72], [-2.97, 2.34, 7.34], [-4.02, 1.05, 6.86], [-1.34, 1.63, 7.19], [-3.43, 3.83, 7.0], [-5.53, 6.88, 7.21], [-2.66, 6.31, 7.57], [-3.93, 7.31, 7.82], [-1.16, 6.42, 8.33], [-1.21, 1.58, 9.01], [-2.96, 4.72, 8.31], [-1.27, 4.86, 9.01], [-2.72, 2.3, 9.16], [-4.03, 7.73, 9.49], [-1.15, 7.7, 9.51], [-5.45, 2.43, 9.5], [-4.15, 4.97, 9.63], [-0.03, 4.11, 9.94], [-4.01, 1.61, 10.02], [-4.0, 6.41, 10.58], [-1.17, 7.4, 11.18], [-5.39, 6.51, 11.6], [-2.6, 6.5, 11.57], [-0.32, 3.87, 11.67], [-4.08, 1.69, 11.74], [-1.28, 1.16, 12.05], [-0.0, 2.3, 12.32], [-0.0, 5.22, 12.7], [-2.81, 1.35, 12.87], [-2.81, 6.17, 13.25], [-4.08, 5.03, 13.52], [-1.28, 5.56, 13.83], [-3.12, 7.74, 13.9], [-5.4, 2.66, 14.01], [-2.59, 2.63, 14.03], [-3.97, 3.56, 14.44], [-1.17, 2.56, 15.02], [-1.17, 5.5, 15.56], [-2.81, 0.22, 15.59], [-1.28, 1.03, 15.84], [-2.59, 6.32, 16.12], [-3.97, 3.87, 16.14], [-1.16, 3.87, 16.14], [-5.4, 6.32, 16.16], [-4.08, 1.03, 16.45], [-0.0, 0.22, 16.69], [-3.97, 5.5, 16.72], [-3.97, 2.56, 17.26], [-1.17, 3.56, 17.84], [-5.4, 2.63, 18.25], [-2.59, 2.66, 18.27], [-0.32, 0.0, 18.38], [-4.08, 5.56, 18.45], [-1.28, 5.03, 18.76], [-0.0, 6.17, 19.03], [-0.0, 1.35, 19.41], [-2.81, 5.22, 19.58], [-2.81, 2.3, 19.96], [-4.08, 1.16, 20.23], [-1.28, 1.68, 20.52], [-3.13, 3.88, 20.62], [-5.39, 6.51, 20.7], [-2.57, 6.5, 20.7], [-3.97, 7.41, 21.12], [-1.17, 6.42, 21.72], [-1.18, 1.62, 22.26], [-2.86, 4.09, 22.34], [-1.3, 4.91, 22.59], [-2.61, 2.43, 22.78], [-3.92, 7.7, 22.78], [-1.15, 7.74, 22.83], [-5.49, 2.31, 23.13], [-4.04, 4.88, 23.3], [-0.01, 4.13, 23.44], [-3.97, 1.57, 23.35], [-3.93, 6.46, 24.0], [-1.16, 7.38, 24.54], [-5.47, 6.32, 24.71], [-2.71, 6.89, 25.13], [-0.3, 3.81, 25.15], [-4.13, 1.58, 25.08], [-1.31, 1.13, 25.41], [-0.05, 2.21, 25.71], [-2.93, 0.72, 25.91], [-5.66, 0.75, 6.72], [-8.59, 2.34, 7.34], [-9.63, 1.05, 6.86], [-6.95, 1.63, 7.19], [-9.04, 3.83, 7.0], [-11.15, 6.88, 7.21], [-8.28, 6.31, 7.57], [-9.55, 7.31, 7.82], [-6.77, 6.42, 8.33], [-6.82, 1.58, 9.01], [-8.57, 4.72, 8.31], [-6.88, 4.86, 9.01], [-8.33, 2.3, 9.16], [-9.64, 7.73, 9.49], [-6.77, 7.7, 9.51], [-11.06, 2.43, 9.5], [-9.76, 4.97, 9.63], [-5.64, 4.11, 9.94], [-9.63, 1.61, 10.02], [-9.61, 6.41, 10.58], [-6.79, 7.4, 11.18], [-11.0, 6.51, 11.6], [-8.21, 6.5, 11.57], [-5.93, 3.87, 11.67], [-9.7, 1.69, 11.74], [-6.89, 1.16, 12.05], [-5.61, 2.3, 12.32], [-5.61, 5.22, 12.7], [-8.42, 1.35, 12.87], [-8.42, 6.17, 13.25], [-9.7, 5.03, 13.52], [-6.89, 5.56, 13.83], [-8.74, 7.74, 13.9], [-11.01, 2.66, 14.01], [-8.2, 2.63, 14.03], [-9.59, 3.56, 14.44], [-6.78, 2.56, 15.02], [-6.78, 5.5, 15.56], [-8.42, 0.22, 15.59], [-6.89, 1.03, 15.84], [-8.2, 6.32, 16.12], [-9.58, 3.87, 16.14], [-6.78, 3.87, 16.14], [-11.01, 6.32, 16.16], [-9.7, 1.03, 16.45], [-5.61, 0.22, 16.69], [-9.59, 5.5, 16.72], [-9.59, 2.56, 17.26], [-6.78, 3.56, 17.84], [-11.01, 2.63, 18.25], [-8.2, 2.66, 18.27], [-5.93, 0.0, 18.38], [-9.7, 5.56, 18.45], [-6.89, 5.03, 18.76], [-5.61, 6.17, 19.03], [-5.61, 1.35, 19.41], [-8.42, 5.22, 19.58], [-8.42, 2.3, 19.96], [-9.7, 1.16, 20.23], [-6.87, 1.72, 20.54], [-8.71, 3.88, 20.63], [-11.0, 6.51, 20.7], [-8.19, 6.5, 20.7], [-9.58, 7.42, 21.1], [-6.78, 6.43, 21.72], [-6.79, 1.63, 22.28], [-8.37, 4.11, 22.34], [-6.9, 4.98, 22.66], [-8.23, 2.45, 22.82], [-9.62, 0.02, 22.77], [-6.84, 7.74, 22.79], [-11.05, 2.49, 22.85], [-9.67, 4.9, 23.19], [-5.72, 4.71, 24.0], [-9.64, 1.64, 23.33], [-9.6, 6.48, 23.9], [-6.76, 7.33, 24.47], [-11.0, 6.47, 24.87], [-8.34, 6.84, 25.02], [-6.17, 3.8, 25.31], [-9.75, 1.61, 25.09], [-6.86, 1.03, 25.44], [-5.75, 2.28, 24.98], [-8.5, 0.67, 25.79], [-5.81, 4.31, 49.28], [-4.17, 6.25, 48.61], [-8.66, 6.25, 48.53], [-2.29, 4.31, 47.49], [-7.56, 4.31, 47.35], [-0.12, 6.25, 46.64], [-5.04, 6.25, 46.34], [-10.01, 4.31, 45.61], [-3.32, 4.31, 45.26], [-1.55, 6.25, 44.59], [-7.23, 4.33, 43.6], [-8.96, 6.28, 42.94], [-4.45, 6.24, 42.67], [-10.73, 4.32, 41.84], [-5.7, 4.31, 41.58], [-1.79, 6.28, 40.94], [-7.98, 6.26, 40.68], [-3.04, 4.34, 39.85], [-9.75, 4.3, 39.57], [-0.26, 6.27, 38.92], [-5.87, 4.33, 37.89], [-4.13, 6.24, 37.25], [-8.65, 6.27, 36.97], [-2.37, 4.33, 36.13], [-7.4, 4.34, 35.88], [-0.08, 6.25, 35.24], [-5.11, 6.26, 34.98], [-10.06, 4.31, 34.15], [-3.35, 4.35, 33.87], [-1.61, 6.26, 33.22], [-7.09, 4.21, 32.02], [-9.17, 6.1, 31.47], [-4.49, 6.21, 31.17], [-10.8, 4.42, 30.47], [-5.53, 4.3, 30.02], [-1.42, 5.91, 29.87], [-7.96, 6.29, 29.27], [-2.75, 4.3, 28.41], [-10.43, 5.08, 26.36], [-0.49, 6.71, 27.72], [-5.81, 0.44, 49.28], [-4.17, 2.38, 48.61], [-8.66, 2.38, 48.53], [-2.29, 0.44, 47.49], [-7.56, 0.44, 47.35], [-0.12, 2.38, 46.64], [-5.04, 2.37, 46.34], [-10.01, 0.44, 45.61], [-3.32, 0.44, 45.26], [-1.55, 2.37, 44.59], [-7.23, 0.45, 43.6], [-8.96, 2.41, 42.94], [-4.45, 2.37, 42.67], [-10.73, 0.45, 41.84], [-5.7, 0.44, 41.58], [-1.79, 2.41, 40.94], [-7.98, 2.39, 40.68], [-3.04, 0.47, 39.85], [-9.75, 0.43, 39.57], [-0.26, 2.39, 38.92], [-5.87, 0.46, 37.89], [-4.13, 2.36, 37.25], [-8.65, 2.4, 36.97], [-2.37, 0.46, 36.13], [-7.4, 0.47, 35.88], [-0.08, 2.38, 35.24], [-5.11, 2.38, 34.98], [-10.06, 0.44, 34.15], [-3.35, 0.48, 33.87], [-1.61, 2.39, 33.22], [-7.12, 0.48, 32.26], [-8.74, 2.3, 31.64], [-4.3, 2.36, 31.06], [-10.6, 0.37, 30.58], [-5.97, 0.28, 30.1], [-2.21, 2.18, 29.49], [-7.93, 2.3, 29.28], [-3.47, 0.65, 27.98], [-9.48, 0.53, 28.34], [-11.05, 2.5, 27.81]], "relaxed_positions_A": [[-0.04, 0.75, 6.72], [-2.97, 2.34, 7.34], [-4.02, 1.05, 6.86], [-1.34, 1.63, 7.19], [-3.43, 3.83, 7.0], [-5.53, 6.88, 7.21], [-2.66, 6.31, 7.57], [-3.93, 7.31, 7.82], [-1.16, 6.42, 8.33], [-1.21, 1.58, 9.01], [-2.96, 4.72, 8.31], [-1.27, 4.86, 9.01], [-2.72, 2.3, 9.16], [-4.03, 7.73, 9.49], [-1.15, 7.7, 9.51], [-5.45, 2.43, 9.5], [-4.15, 4.97, 9.63], [-0.03, 4.11, 9.94], [-4.01, 1.61, 10.02], [-4.0, 6.41, 10.58], [-1.17, 7.4, 11.18], [-5.39, 6.51, 11.6], [-2.6, 6.5, 11.57], [-0.32, 3.87, 11.67], [-4.08, 1.69, 11.74], [-1.28, 1.16, 12.05], [-0.0, 2.3, 12.32], [-0.0, 5.22, 12.7], [-2.81, 1.35, 12.87], [-2.81, 6.17, 13.25], [-4.08, 5.03, 13.52], [-1.28, 5.56, 13.83], [-3.12, 7.74, 13.9], [-5.4, 2.66, 14.01], [-2.59, 2.63, 14.03], [-3.97, 3.56, 14.44], [-1.17, 2.56, 15.02], [-1.17, 5.5, 15.56], [-2.81, 0.22, 15.59], [-1.28, 1.03, 15.84], [-2.59, 6.32, 16.12], [-3.97, 3.87, 16.14], [-1.16, 3.87, 16.14], [-5.4, 6.32, 16.16], [-4.08, 1.03, 16.45], [-0.0, 0.22, 16.69], [-3.97, 5.5, 16.72], [-3.97, 2.56, 17.26], [-1.17, 3.56, 17.84], [-5.4, 2.63, 18.25], [-2.59, 2.66, 18.27], [-0.32, 0.0, 18.38], [-4.08, 5.56, 18.45], [-1.28, 5.03, 18.76], [-0.0, 6.17, 19.03], [-0.0, 1.35, 19.41], [-2.81, 5.22, 19.58], [-2.81, 2.3, 19.96], [-4.08, 1.16, 20.23], [-1.28, 1.68, 20.53], [-3.13, 3.88, 20.63], [-5.4, 6.51, 20.71], [-2.57, 6.5, 20.71], [-3.97, 7.41, 21.12], [-1.17, 6.42, 21.73], [-1.19, 1.62, 22.26], [-2.87, 4.09, 22.35], [-1.31, 4.92, 22.6], [-2.62, 2.44, 22.8], [-3.92, 7.7, 22.8], [-1.14, 7.74, 22.84], [-5.5, 2.3, 23.16], [-4.04, 4.88, 23.32], [-0.02, 4.13, 23.45], [-3.97, 1.56, 23.36], [-3.93, 6.45, 24.01], [-1.15, 7.38, 24.55], [-5.47, 6.32, 24.74], [-2.71, 6.89, 25.14], [-0.28, 3.82, 25.17], [-4.13, 1.58, 25.11], [-1.3, 1.13, 25.45], [-0.05, 2.22, 25.72], [-2.92, 0.72, 25.9], [-5.66, 0.75, 6.72], [-8.59, 2.34, 7.34], [-9.63, 1.05, 6.86], [-6.95, 1.63, 7.19], [-9.04, 3.83, 7.0], [-11.15, 6.88, 7.21], [-8.28, 6.31, 7.57], [-9.55, 7.31, 7.82], [-6.77, 6.42, 8.33], [-6.82, 1.58, 9.01], [-8.57, 4.72, 8.31], [-6.88, 4.86, 9.01], [-8.33, 2.3, 9.16], [-9.64, 7.73, 9.49], [-6.77, 7.7, 9.51], [-11.06, 2.43, 9.5], [-9.76, 4.97, 9.63], [-5.64, 4.11, 9.94], [-9.63, 1.61, 10.02], [-9.61, 6.41, 10.58], [-6.79, 7.4, 11.18], [-11.0, 6.51, 11.6], [-8.21, 6.5, 11.57], [-5.93, 3.87, 11.67], [-9.7, 1.69, 11.74], [-6.89, 1.16, 12.05], [-5.61, 2.3, 12.32], [-5.61, 5.22, 12.7], [-8.42, 1.35, 12.87], [-8.42, 6.17, 13.25], [-9.7, 5.03, 13.52], [-6.89, 5.56, 13.83], [-8.74, 7.74, 13.9], [-11.01, 2.66, 14.01], [-8.2, 2.63, 14.03], [-9.59, 3.56, 14.44], [-6.78, 2.56, 15.02], [-6.78, 5.5, 15.56], [-8.42, 0.22, 15.59], [-6.89, 1.03, 15.84], [-8.2, 6.32, 16.12], [-9.58, 3.87, 16.14], [-6.78, 3.87, 16.14], [-11.01, 6.32, 16.16], [-9.7, 1.03, 16.45], [-5.61, 0.22, 16.69], [-9.59, 5.5, 16.72], [-9.59, 2.56, 17.26], [-6.78, 3.56, 17.84], [-11.01, 2.63, 18.25], [-8.2, 2.66, 18.27], [-5.93, 0.0, 18.38], [-9.7, 5.56, 18.45], [-6.89, 5.03, 18.76], [-5.61, 6.17, 19.03], [-5.61, 1.35, 19.41], [-8.42, 5.22, 19.58], [-8.42, 2.3, 19.96], [-9.7, 1.16, 20.23], [-6.87, 1.72, 20.55], [-8.7, 3.88, 20.64], [-11.01, 6.51, 20.71], [-8.19, 6.5, 20.71], [-9.58, 7.42, 21.1], [-6.78, 6.42, 21.73], [-6.8, 1.63, 22.29], [-8.37, 4.11, 22.34], [-6.91, 4.98, 22.69], [-8.23, 2.45, 22.84], [-9.62, 0.03, 22.77], [-6.84, 7.74, 22.81], [-11.06, 2.49, 22.88], [-9.68, 4.9, 23.2], [-5.72, 4.71, 24.02], [-9.64, 1.64, 23.34], [-9.6, 6.49, 23.89], [-6.75, 7.32, 24.48], [-10.98, 6.48, 24.89], [-8.34, 6.84, 25.04], [-6.17, 3.81, 25.34], [-9.76, 1.59, 25.12], [-6.87, 1.03, 25.47], [-5.75, 2.28, 24.99], [-8.5, 0.66, 25.78], [-5.8, 4.35, 49.32], [-4.15, 6.29, 48.66], [-8.64, 6.29, 48.58], [-2.27, 4.35, 47.53], [-7.55, 4.36, 47.39], [-0.11, 6.29, 46.69], [-5.02, 6.29, 46.38], [-9.99, 4.35, 45.66], [-3.3, 4.36, 45.3], [-1.53, 6.29, 44.64], [-7.21, 4.37, 43.64], [-8.95, 6.32, 42.99], [-4.44, 6.29, 42.72], [-10.72, 4.36, 41.89], [-5.68, 4.36, 41.63], [-1.78, 6.32, 40.98], [-7.97, 6.3, 40.72], [-3.03, 4.38, 39.9], [-9.74, 4.35, 39.62], [-0.25, 6.31, 38.97], [-5.85, 4.37, 37.94], [-4.12, 6.28, 37.3], [-8.63, 6.32, 37.02], [-2.35, 4.37, 36.18], [-7.39, 4.38, 35.93], [-0.07, 6.29, 35.28], [-5.09, 6.3, 35.03], [-10.04, 4.36, 34.19], [-3.34, 4.39, 33.91], [-1.6, 6.3, 33.27], [-7.07, 4.26, 32.06], [-9.16, 6.1, 31.48], [-4.44, 6.23, 31.23], [-10.85, 4.41, 30.58], [-5.51, 4.33, 30.05], [-1.4, 5.95, 29.88], [-8.0, 6.28, 29.28], [-2.78, 4.34, 28.47], [-10.38, 5.09, 26.33], [-0.42, 6.74, 27.75], [-5.8, 0.48, 49.32], [-4.15, 2.42, 48.66], [-8.64, 2.42, 48.58], [-2.27, 0.48, 47.53], [-7.55, 0.48, 47.39], [-0.11, 2.42, 46.69], [-5.02, 2.42, 46.38], [-9.99, 0.48, 45.66], [-3.3, 0.48, 45.3], [-1.53, 2.42, 44.64], [-7.21, 0.5, 43.64], [-8.95, 2.45, 42.99], [-4.44, 2.42, 42.72], [-10.72, 0.49, 41.89], [-5.68, 0.48, 41.63], [-1.78, 2.45, 40.98], [-7.97, 2.43, 40.72], [-3.03, 0.51, 39.9], [-9.74, 0.47, 39.62], [-0.25, 2.44, 38.97], [-5.85, 0.5, 37.94], [-4.12, 2.41, 37.3], [-8.63, 2.45, 37.02], [-2.35, 0.5, 36.18], [-7.39, 0.51, 35.93], [-0.07, 2.42, 35.28], [-5.09, 2.43, 35.03], [-10.04, 0.48, 34.19], [-3.34, 0.52, 33.91], [-1.6, 2.43, 33.27], [-7.07, 0.48, 32.31], [-8.69, 2.3, 31.69], [-4.3, 2.36, 31.07], [-10.58, 0.43, 30.59], [-5.9, 0.33, 30.14], [-2.13, 2.21, 29.45], [-7.9, 2.31, 29.33], [-3.42, 0.66, 28.01], [-9.47, 0.51, 28.38], [-11.04, 2.51, 27.84]], "largest_force_eV_per_A": 0.06}, "notes_on_the_results": {"warnings": ["Alone, the slab of Si₃N₄ has states deep in its gap, as a face that isn't fully reconstructed does. Its bare levels, the dipole and the work may therefore be far from a real surface's, and so may the line-up where the crystals hardly bond.", "The joined cell has rearranged, moving an atom of Sb in Sb₂S₃ by 2.1 Å, and another search could end elsewhere.", "The crystals have begun to react or mix, and the values include that. These atoms have lost at least half of their shortest bonds to their own crystal, and are bonded to the other: 1 Sb of Sb₂S₃ (from S to N)."]}, "run_times": ["structure search with the learned potential PET-MAD and D3 (248 atoms): 1,649 s on 16 vCPUs (AMD EPYC).", "r²SCAN+rVV10 potentials and edges of a bulk crystal in our DFT code, 2 runs (20 to 28 atoms): 6 to 8 s each on 16 vCPUs (AMD EPYC).", "HSE06 band edges of a bulk crystal in our DFT code, 2 runs (20 to 28 atoms): 12 to 18 s each on 16 vCPUs (AMD EPYC).", "r²SCAN+rVV10 relaxation of a slab in our DFT code, 5 runs (80 to 248 atoms): 30 to 889 s each on 16 vCPUs (AMD EPYC, Intel Xeon).", "r²SCAN+rVV10 single point of a slab in our DFT code, 5 runs (80 to 248 atoms): 47 to 386 s each on 16 vCPUs (AMD EPYC, Intel Xeon)."]}